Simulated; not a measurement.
{"series": "Adsorption of trimethylsilyl compounds, Me3SiX, on fluorinated wurtzite ZnO(10-10), with 11.9 F per nm²", "what_changes": "the group X", "about": "These values are gathered from the members' own records, and the series may have further members that aren't given here. A pair of members is compared in the methods that have both. The methods disagree on it if two put it in opposite orders, each by more than any stated margin, and it's otherwise too close to tell if one is within that margin. Signs are counted likewise. A percentage is null where the mean size is within the margin. Agreement between methods doesn't show that they're right.", "quantities": [{"quantity": "adsorption energy, in eV", "methods_and_checks": ["Plane-wave PAW DFT, with one adsorbate in a periodic slab's cell. A learned potential proposed the poses, r²SCAN+rVV10 relaxed the best, and the other functionals took its lowest structure, which they relaxed again on metals and left as it was elsewhere, so another form may be lower in them. Each value is for the lowest structure found in which the adsorbate stays whole, counted from the clean slab and the free adsorbate, and is negative for binding. A member that reacted in every start, or in effect in its lowest structure, is missing. Reactions weren't searched for and no barrier was calculated, so a member with no remark on a lower product may be only metastable too. Members can also differ in their cell, as each one's coverage shows, and unlike surfaces in their slab's thickness and in how fully they're ended."], "members": [{"member": "SiHMe3", "note": "0.7 per nm²; H partly bonded to the surface's Zn at 1.88 Å; counted from a metastable form of the clean slab; its class is unchecked against measurements", "r²SCAN+rVV10": -0.72, "rev-vdW-DF2": -0.52, "RPBE-D3": -0.56, "HSE06-D3": -0.68, "ωB97M-V": -0.64}, {"member": "SiMe3Cl", "note": "0.7 per nm²; Cl bonded to the surface's Zn at 2.38 Å, with 1 Zn–O bond of the slab opened; counted from a metastable form of the clean slab; the search also met a lower product of a reaction, at -1.53 eV in r²SCAN+rVV10; its class is unchecked against measurements", "r²SCAN+rVV10": -0.75, "rev-vdW-DF2": -0.66, "RPBE-D3": -0.66, "HSE06-D3": -0.77, "ωB97M-V": -0.73}, {"member": "SiMe3(NMe2)", "note": "0.7 per nm²; N bonded to the surface's Zn at 2.02 Å, with 1 Zn–O bond of the slab opened; counted from a metastable form of the clean slab; its class is unchecked against measurements", "r²SCAN+rVV10": -1.62, "rev-vdW-DF2": -1.44, "RPBE-D3": -1.48, "HSE06-D3": -1.51, "ωB97M-V": -1.61}, {"member": "SiMe3(NHSiMe3)", "note": "0.5 per nm²; N bonded to the surface's Zn at 2.02 Å, with 1 Zn–O bond of the slab opened; counted from a metastable form of the clean slab; its class is unchecked against measurements", "r²SCAN+rVV10": -1.63, "rev-vdW-DF2": -1.46, "RPBE-D3": -1.59, "HSE06-D3": -1.63, "ωB97M-V": -1.61}], "agreement": {"margin": 0.05, "all methods": {"on_each_member's_sign": {"agree": 4, "disagree": 0}, "on_each_pair's_order": {"agree": 4, "disagree": 0, "too_close_to_tell": 2}}, "rev-vdW-DF2 against r²SCAN+rVV10": {"on_each_member's_sign": {"agree": 4, "disagree": 0}, "on_each_pair's_order": {"agree": 4, "disagree": 0, "too_close_to_tell": 2}, "mean_difference": 0.16, "mean_absolute_difference_as_percent_of_the_mean_size": 13.6, "mean_absolute_difference_in_changes_between_members_as_percent_of_their_mean_size": 9.4}, "RPBE-D3 against r²SCAN+rVV10": {"on_each_member's_sign": {"agree": 4, "disagree": 0}, "on_each_pair's_order": {"agree": 4, "disagree": 0, "too_close_to_tell": 2}, "mean_difference": 0.107, "mean_absolute_difference_as_percent_of_the_mean_size": 9.1, "mean_absolute_difference_in_changes_between_members_as_percent_of_their_mean_size": 11.4}, "HSE06-D3 against r²SCAN+rVV10": {"on_each_member's_sign": {"agree": 4, "disagree": 0}, "on_each_pair's_order": {"agree": 4, "disagree": 0, "too_close_to_tell": 2}, "mean_difference": 0.0325, "mean_absolute_difference_as_percent_of_the_mean_size": 3.6, "mean_absolute_difference_in_changes_between_members_as_percent_of_their_mean_size": 11.9}, "ωB97M-V against r²SCAN+rVV10": {"on_each_member's_sign": {"agree": 4, "disagree": 0}, "on_each_pair's_order": {"agree": 4, "disagree": 0, "too_close_to_tell": 2}, "mean_difference": 0.0325, "mean_absolute_difference_as_percent_of_the_mean_size": 2.8, "mean_absolute_difference_in_changes_between_members_as_percent_of_their_mean_size": 5.8}}}]}